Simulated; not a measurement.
{"formula": "ScZr3Rh12", "space_group": "P4/mmm", "property": "Bader charges", "method": {"name": "r²SCAN, with Bader's analysis of the density", "program": "our DFT code", "known_error": "In our tests on over 100 crystals, our DFT code's and VASP's mean charges of an element differed by 0.01 e in the median, and by about 0.3 e at most, in perchlorates, where our DFT code's match a calculation with all the electrons."}, "notes": ["A Bader charge is not an oxidation state: in a salt it's usually smaller, and in an alloy it also counts how the atoms share the space.", "Our own script averages the atoms' charges, and gives any maximum of the density on a bond between two like atoms of a non-metal or metalloid to those atoms.", "Electrons between the atoms, as in an electride, count as an atom's unless the density has a maximum there."], "values": {"mean_charges_e": {"Sc": 1.61, "Zr": 1.76, "Rh": -0.57}, "mean_basin_volumes_Å3": {"Sc": 9.3, "Zr": 11.7, "Rh": 16.4}}, "structure": {"cell": {"a": 3.924, "c": 15.67}, "sites": [["Sc", "1a", 0, 0, 0], ["Zr", "1b", 0, 0, 0.5], ["Zr", "2g", 0, 0, 0.2488], ["Rh", "1c", 0.5, 0.5, 0], ["Rh", "1d", 0.5, 0.5, 0.5], ["Rh", "2h", 0.5, 0.5, 0.2492], ["Rh", "4i", 0, 0.5, 0.1237], ["Rh", "4i", 0, 0.5, 0.3744]], "relaxed_in": "r²SCAN", "starting_structure": "a guess, made by putting other elements into another crystal's structure, and relaxing or resizing it with learned potentials"}, "ground_state": {"method": "r²SCAN", "program": "our DFT code", "energy_above_hull_meV_per_atom": 2, "magnetic_order": "none"}, "run_times": {"this_property": ["Our DFT code, r²SCAN single point with Bader charges (16 atoms, 864 k-points): 36 s on 16 vCPUs (Intel Xeon)."]}}